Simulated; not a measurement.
{"series": "Ordered monolayers: R = biphenyl-4-yl; bare Ag(111); 3.47 molecules per nm²", "what_changes": "the head", "about": "These values are gathered from the members' own records, and the series may have further members that aren't given here. A pair of members is compared in the methods that have both. The methods disagree on it if two put it in opposite orders, each by more than any stated margin, and it's otherwise too close to tell if one is within that margin. Signs are counted likewise. A percentage is null where the mean size is within the margin. Agreement between methods doesn't show that they're right.", "quantities": [{"quantity": "the energy of the equation, per molecule, in eV", "methods_and_checks": ["Plane-wave PAW DFT in VASP 6.6.1, at 0 K with no vibrations. rev-vdW-DF2 relaxed the structures, and r²SCAN+rVV10, optB88-vdW and BEEF-vdW are single points on those. These calculations missed our marks against measured monolayers, as their changes of work function are off by 69 to 87%, mostly too negative, and their energies are unchecked. A second, harder search of 55 random layers found a packing over 0.1 eV lower for 3 of them, by up to 0.3 eV (16%). It moved their changes of work function, which depend strongly on the packing, by about 0.14 eV (12%) on average, and by up to 1.6 eV."], "members": [{"member": "R–COOH → RCOO* + ½ H₂", "rev-vdW-DF2": -0.83, "r²SCAN+rVV10": -1.12, "optB88-vdW": -1.21, "BEEF-vdW": -0.47}, {"member": "R–PO(OH)₂ → RPO₃H* + ½ H₂", "rev-vdW-DF2": -1.58, "r²SCAN+rVV10": -1.9, "optB88-vdW": -1.97, "BEEF-vdW": -1.17}, {"member": "R–SH → RS* + ½ H₂", "rev-vdW-DF2": -1.4, "r²SCAN+rVV10": -1.63, "optB88-vdW": -1.68, "BEEF-vdW": -0.8}], "agreement": {"margin": 0.1, "all methods": {"on_each_member's_sign": {"agree": 3, "disagree": 0}, "on_each_pair's_order": {"agree": 3, "disagree": 0}}, "r²SCAN+rVV10 against rev-vdW-DF2": {"on_each_member's_sign": {"agree": 3, "disagree": 0}, "on_each_pair's_order": {"agree": 3, "disagree": 0}, "mean_difference": -0.28, "mean_absolute_difference_as_percent_of_the_mean_size": 22.0, "mean_absolute_difference_in_changes_between_members_as_percent_of_their_mean_size": 12.0}, "optB88-vdW against rev-vdW-DF2": {"on_each_member's_sign": {"agree": 3, "disagree": 0}, "on_each_pair's_order": {"agree": 3, "disagree": 0}, "mean_difference": -0.35, "mean_absolute_difference_as_percent_of_the_mean_size": 27.6, "mean_absolute_difference_in_changes_between_members_as_percent_of_their_mean_size": 14.7}, "BEEF-vdW against rev-vdW-DF2": {"on_each_member's_sign": {"agree": 3, "disagree": 0}, "on_each_pair's_order": {"agree": 3, "disagree": 0}, "mean_difference": 0.457, "mean_absolute_difference_as_percent_of_the_mean_size": 36.0, "mean_absolute_difference_in_changes_between_members_as_percent_of_their_mean_size": 32.0}}}, {"quantity": "the change of work function, in eV", "methods_and_checks": ["Plane-wave PAW DFT in VASP 6.6.1, at 0 K with no vibrations. rev-vdW-DF2 relaxed the structures, and r²SCAN+rVV10, optB88-vdW and BEEF-vdW are single points on those. These calculations missed our marks against measured monolayers, as their changes of work function are off by 69 to 87%, mostly too negative, and their energies are unchecked. A second, harder search of 55 random layers found a packing over 0.1 eV lower for 3 of them, by up to 0.3 eV (16%). It moved their changes of work function, which depend strongly on the packing, by about 0.14 eV (12%) on average, and by up to 1.6 eV."], "members": [{"member": "R–COOH → RCOO* + ½ H₂", "rev-vdW-DF2": -0.36, "r²SCAN+rVV10": -0.33, "optB88-vdW": -0.34, "BEEF-vdW": -0.18}, {"member": "R–PO(OH)₂ → RPO₃H* + ½ H₂", "rev-vdW-DF2": -0.63, "r²SCAN+rVV10": -0.6, "optB88-vdW": -0.61, "BEEF-vdW": -0.45}, {"member": "R–SH → RS* + ½ H₂", "rev-vdW-DF2": -0.46, "r²SCAN+rVV10": -0.36, "optB88-vdW": -0.43, "BEEF-vdW": -0.24}], "agreement": {"margin": 0.3, "all methods": {"on_each_member's_sign": {"agree": 1, "disagree": 0, "too_close_to_tell": 2}, "on_each_pair's_order": {"agree": 0, "disagree": 0, "too_close_to_tell": 3}}, "r²SCAN+rVV10 against rev-vdW-DF2": {"on_each_member's_sign": {"agree": 3, "disagree": 0}, "on_each_pair's_order": {"agree": 0, "disagree": 0, "too_close_to_tell": 3}, "mean_difference": 0.0533, "mean_absolute_difference_as_percent_of_the_mean_size": 11.0, "mean_absolute_difference_in_changes_between_members_as_percent_of_their_mean_size": null}, "optB88-vdW against rev-vdW-DF2": {"on_each_member's_sign": {"agree": 3, "disagree": 0}, "on_each_pair's_order": {"agree": 0, "disagree": 0, "too_close_to_tell": 3}, "mean_difference": 0.0233, "mean_absolute_difference_as_percent_of_the_mean_size": 4.8, "mean_absolute_difference_in_changes_between_members_as_percent_of_their_mean_size": null}, "BEEF-vdW against rev-vdW-DF2": {"on_each_member's_sign": {"agree": 1, "disagree": 0, "too_close_to_tell": 2}, "on_each_pair's_order": {"agree": 0, "disagree": 0, "too_close_to_tell": 3}, "mean_difference": 0.193, "mean_absolute_difference_as_percent_of_the_mean_size": 40.0, "mean_absolute_difference_in_changes_between_members_as_percent_of_their_mean_size": null}}}]}